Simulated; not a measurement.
{"formula": "YTa6C3S6", "space_group": "C2/m", "property": "Bader charges", "method": {"name": "r²SCAN, with Bader's analysis of the density", "program": "our DFT code", "known_error": "In our tests on over 100 crystals, our DFT code's and VASP's mean charges of an element differed by 0.01 e in the median, and by about 0.3 e at most, in perchlorates, where our DFT code's match a calculation with all the electrons."}, "notes": ["A Bader charge is not an oxidation state: in a salt it's usually smaller, and in an alloy it also counts how the atoms share the space.", "Our own script averages the atoms' charges, and gives any maximum of the density on a bond between two like atoms of a non-metal or metalloid to those atoms.", "Electrons between the atoms, as in an electride, count as an atom's unless the density has a maximum there.", "The values leave out spin–orbit coupling."], "values": {"mean_charges_e": {"Y": 2.02, "Ta": 1.84, "C": -2.04, "S": -1.16}, "mean_basin_volumes_Å3": {"Y": 15.0, "Ta": 11.7, "C": 11.8, "S": 24.6}}, "structure": {"cell": {"a": 5.779, "b": 10.008, "c": 9.464, "beta": 101.73}, "sites": [["Y", "2a", 0, 0, 0], ["Ta", "4i", 0.1272, 0, 0.3808], ["Ta", "8j", 0.1267, 0.3333, 0.3801], ["C", "2d", 0, 0.5, 0.5], ["C", "4h", 0, 0.1671, 0.5], ["S", "4i", 0.2709, 0, 0.7985], ["S", "8j", 0.2362, 0.169, 0.2016]], "relaxed_in": "r²SCAN", "starting_structure": "a guess, made by putting other elements into another crystal's structure, and relaxing or resizing it with learned potentials"}, "ground_state": {"method": "r²SCAN", "program": "our DFT code", "energy_above_hull_meV_per_atom": 9, "magnetic_order": "none"}, "run_times": {"this_property": ["Our DFT code, r²SCAN single point with Bader charges (16 atoms, 336 k-points): 20 s on 16 vCPUs (AMD EPYC)."]}}